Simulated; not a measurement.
{"property": "how strain changes a point defect's energies", "host": "α-Al2O3", "formula": "Al2O3", "defect": "Cl on a site of O paired with La on a site of Al", "symbol": "Cl_O–La_Al", "method": "Plane-wave PAW DFT, in a supercell of 190 sites with one k-point away from Γ, Gaussian smearing of 0.01 eV and no symmetry, at 0 K and without vibrations, dispersion or spin–orbit coupling. Each charge starts from its own lowest site, structure and spin, which a search of many sites, rebonded shapes and random moves had found in r²SCAN and HSE06, without strain and with an older build. HSE06 relaxed the atoms to 0.005 eV/Å without strain, and to 0.01 at each strain of the series. DD-r²SCAN and r²SCAN each moved the atoms again, without strain. Each method has its own lattice and elastic constants, and its cutoff's middle is 510 eV in HSE06, 570 eV in DD-r²SCAN and 570 eV in r²SCAN. DD-r²SCAN is a dielectric-dependent global hybrid on r²SCAN, whose 32.2% of exact exchange is the inverse of r²SCAN's optical permittivity. G₀W₀ gives only the slope of the host's gap, on r²SCAN's orbitals and lattice and among 4×4×4 k-points. Each relaxed cell was searched for lower electronic states. A strained one starts from the unstrained structure and magnetic order, so another form may come lower under strain. Dipoles come from the stress less the perfect supercell's, averaged over the defect's own symmetry. Charged formation energies have Kumagai and Oba's correction, with r²SCAN's static permittivity and its slope in the strain. Their dipoles take the band edge's own slope, in place of the program's estimated offset.", "known_error": "Against measurements, and as a share of their mean size, HSE06 missed the volumes of 12 dopants in Si, Ge, GaAs and diamond by 20% on average, the pressure shifts of 16 levels in Si, Ge, GaAs and InP by 19%, and the traceless dipoles of 6 defects in Si and diamond by 26%, with every clear sign right. Most of those levels' shifts are largely the band's own. No other host was checked, and so no oxide or nitride.", "definitions": "Strain and stress are positive in tension. The conventional cell's a lies along x and its b in the plane of x and y, and tensors are listed as xx, yy, zz, yz, xz and xy. The elastic dipole is minus the formation energy's slope in the strain, with the atoms' chemical potentials fixed. The relaxation volume is that energy's slope in the pressure, where 1 Å³ is 6.24 meV/GPa. It's the crystal's change of volume at a fixed number of sites. An atom's listed neighbours are only its nearest, and may leave out bonds that are over about a tenth longer. A charged defect's values depend on where its electrons go, and have the Fermi level tied to the valence band's top unless they name the conduction band. Where a strain splits either edge, dipoles and slopes take its mean, while the series takes the highest valence state and the lowest conduction one. Under biaxial strain the crystal is a film on the named plane with a free face, and under uniaxial stress a bar along the named direction with free sides, both by linear elasticity. Slopes are for the printed orientation under each equivalent plane or direction. The series takes at each sign the one that lowers the energy most, as if the defect could turn. The values hold only for the printed form and its copies under the host's symmetry. Any form on an unlike site or along an unlike bond wasn't strained, though it can lie close in energy and have slopes of the other sign.", "notes": ["By the search it can also take the charge -1 and +2, at which it wasn't strained."], "host_crystal": {"space_group": "R-3c", "a_b_c_Å": {"HSE06": [4.753, 4.753, 12.98], "DD-r²SCAN": [4.719, 4.719, 12.89], "r²SCAN": [4.759, 4.759, 12.996]}, "volume_per_atom_Å3": {"HSE06": 8.46, "DD-r²SCAN": 8.29, "r²SCAN": 8.5}, "bulk_modulus_GPa": {"HSE06": 258, "DD-r²SCAN": 277, "r²SCAN": 255}, "elastic_constants_in_HSE06_GPa": {"C11": 500, "C12": 166, "C13": 121, "C14": 21, "C24": -21, "C33": 503, "C44": 150, "C56": 21, "C66": 167}, "band_gap_eV": {"HSE06": 8.17, "DD-r²SCAN": 10.51, "r²SCAN": 7.15}, "gap_under_pressure_meV_per_GPa": {"HSE06": 51.3, "DD-r²SCAN": 50.2, "r²SCAN": 49.6, "G₀W₀": 56.8}, "dipole_to_add_per_unit_charge_for_the_conduction_band_in_HSE06_eV": [17.6, 17.6, 5.3, 0.0, 0.0, 0.0]}, "states": [{"charge": 1, "net_spin_μB": 0, "structure_in_HSE06": {"point_group_within_0.1_Å": "1", "in_words": "One La has 3 O at 2.10 to 2.16 Å, 5 O at 2.55 to 2.77 Å, 1 Cl at 2.65 Å, 1 O at 3.00 Å and 3 Al at 3.02 to 3.04 Å, and lies 0.71 Å from a site of Al, which in the perfect crystal has 6 neighbours at a mean 1.91 Å. One Cl has 3 Al at 2.13 to 2.24 Å and 1 La at 2.65 Å, and lies 0.18 Å from a site of O, which in the perfect crystal has 4 neighbours at a mean 1.91 Å. The host's other largest moves are O by 0.52 Å, O by 0.50 Å, O by 0.43 Å and Al by 0.42 Å.", "nearest_atoms_Å": ["La 0.43 -0.73 -1.02", "Cl -0.43 0.73 1.02", "O 1.43 -2.57 -1.17", "Al 0.55 2.35 2.01", "O 1.53 1.11 -1.15", "Al -2.34 0.77 0.00", "O -1.71 -0.52 -1.23", "Al 0.53 -0.77 2.38", "O -0.28 -2.00 1.08", "O 1.95 -0.63 1.09", "O -0.45 -2.00 -3.21", "O 2.03 -0.75 -3.21", "O -0.29 0.78 -3.23", "O -1.01 -3.36 -1.15", "Al 0.45 -3.48 0.23", "Al 2.94 -2.10 -2.04", "Al -2.08 -2.09 -2.05"]}, "Bader_charges_and_volumes_in_HSE06": "La +2.08 e and 14.5 Å³; Cl -0.88 e and 16.4 Å³; the perfect host's Al +2.59 e and 3.1 Å³; the perfect host's O -1.72 e and 12.0 Å³", "elastic_dipole_eV": {"HSE06": [49.4, 48.5, 40.7, 2.4, 7.6, -0.3], "DD-r²SCAN": [53.0, 52.1, 43.5, 2.5, 8.0, -0.3], "r²SCAN": [49.9, 48.9, 41.4, 2.4, 7.5, -0.3]}, "relaxation_volume_Å3": {"HSE06": 28.6, "DD-r²SCAN": 28.6, "r²SCAN": 29.2}, "relaxation_volume_with_the_Fermi_level_at_the_conduction_band_Å3": {"HSE06": 36.8, "DD-r²SCAN": 36.6, "r²SCAN": 37.2}, "slopes_of_the_formation_energy": {"meV_per_%_of_biaxial_strain": {"(0 0 1)": {"HSE06": -782, "DD-r²SCAN": -842, "r²SCAN": -793}}, "meV_per_%_of_strain_under_uniaxial_stress": {"[1 0 0]": {"HSE06": -276, "DD-r²SCAN": -298, "r²SCAN": -281}, "[0 1 0]": {"HSE06": -289, "DD-r²SCAN": -313, "r²SCAN": -294}, "[1 1 0]": {"HSE06": -258, "DD-r²SCAN": -280, "r²SCAN": -263}}}}], "agreement_of_the_methods": "Each of the defect's volumes and slopes has 3 methods. Of the 6 that aren't close to zero, they agree on every sign, and their range is a median 7% of the largest size.", "series_in_HSE06": {"hydrostatic_pressure": {"volume_change_%": [-1.5, 0.0, 1.5], "pressure_GPa": [3.99, 0.0, -3.74], "band_gap_eV": [8.369, 8.17, 7.973], "charge_+1": {"change_in_formation_energy_meV": [697, 0, -680], "the_same_at_the_conduction_band_meV": [896, 0, -877], "mean_distance_from_La_to_its_3_nearest_O_Å": [2.129, 2.138, 2.146], "mean_distance_from_Cl_to_its_3_nearest_Al_Å": [2.166, 2.178, 2.191]}}, "biaxial_strain_on_(0 0 1)": {"strain_%": [-2.0, -1.0, 0.0, 1.0, 2.0], "stress_GPa": [-13.01, -6.29, 0.0, 5.88, 11.37], "volume_change_per_unit_strain": 1.52, "band_gap_eV": [8.594, 8.408, 8.17, 7.843, 7.519], "rise_of_the_valence_top_beyond_its_mean_slope_meV": [222, 88, 0, -2, -6], "charge_+1": {"change_in_formation_energy_meV": [1841, 883, 0, -768, -1514], "the_same_at_the_conduction_band_meV": [2265, 1121, 0, -1095, -2165], "mean_distance_from_La_to_its_3_nearest_O_Å": [2.11, 2.124, 2.138, 2.152, 2.166], "mean_distance_from_Cl_to_its_3_nearest_Al_Å": [2.152, 2.165, 2.178, 2.192, 2.206]}}, "uniaxial_stress_along_[1 0 0]_unless_another_is_named": {"strain_%": [-1.0, 0.0, 1.0], "stress_GPa": [-4.3, 0.0, 4.23], "volume_change_per_unit_strain": 0.53, "band_gap_eV": [8.242, 8.17, 8.053], "rise_of_the_valence_top_beyond_its_mean_slope_meV": [40, 0, 0], "charge_+1": {"direction": ["[1 1 0]", null, "[0 1 0]"], "change_in_formation_energy_meV": [300, 0, -287], "the_same_at_the_conduction_band_meV": [372, 0, -404], "mean_distance_from_La_to_its_3_nearest_O_Å": [2.133, 2.138, 2.143], "mean_distance_from_Cl_to_its_3_nearest_Al_Å": [2.176, 2.178, 2.183]}}}, "run_times": ["HSE06 relaxation and search for lower states of the perfect supercell, in the DFT code (190 atoms): 35 s on one H200.", "HSE06 relaxation and search for lower states, in the DFT code (190 atoms): 28 s on one H100.", "HSE06 relaxations and searches for lower states under strain of the perfect supercell, in the DFT code (190 atoms): 43 s on one H100.", "HSE06 relaxations and searches for lower states under strain of the perfect supercell, in the DFT code, 3 runs (190 atoms): 38 to 74 s each on one H200.", "HSE06 relaxations and searches for lower states under strain, in the DFT code (190 atoms): 164 s on one H100.", "DD-r²SCAN relaxation and search for lower states of the perfect supercell, in the DFT code (190 atoms): 36 s on one H200.", "DD-r²SCAN relaxation and search for lower states, in the DFT code (190 atoms): 37 s on one H100.", "r²SCAN relaxation and search for lower states of the perfect supercell, in the DFT code (190 atoms): 118 s on 8 vCPUs (AMD EPYC).", "r²SCAN relaxation and search for lower states, in the DFT code (190 atoms): 143 s on 8 vCPUs (AMD EPYC 9755)."]}